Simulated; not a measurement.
{"solid": "NbP", "about": "A crystal that was tested as a rival to conductors in their atomic layer deposition. It may be unstable, or no solid at these temperatures. It was relaxed from a database's structure, with no shaking. No other forms were searched, so this needn't be the lowest or the usual one.", "method": "Plane-wave PAW DFT, with no Hubbard U or spin–orbit coupling. rev-vdW-DF2 made the structures, and the other functionals are single points on those. Each energy had a search for lower electronic states, and is extrapolated to no smearing. optB88-vdW is close kin to rev-vdW-DF2, so their agreement shows little, and RPBE has no dispersion, which leaves layered and molecular crystals strained or unbound. Every functional's thermal terms come from rev-vdW-DF2's harmonic phonons (by phonopy), at a fixed volume, with no electronic, magnetic or configurational entropy. Melting, sublimation and other changes of phase are ignored.", "lab_check": "This sort of solid hasn't been checked against measurements here.", "formation_in_eV_an_atom": {"from": "solid Nb and black phosphorus", "static_energy": {"rev-vdW-DF2": -1.042, "r²SCAN+rVV10": -1.127, "optB88-vdW": -1.005, "RPBE": -1.014}, "agreement_on_that": "The methods agree on the sign, and range over 0.12 eV an atom, or 12% of their mean.", "enthalpy_at_298_K": {"rev-vdW-DF2": -1.039, "r²SCAN+rVV10": -1.124, "optB88-vdW": -1.002, "RPBE": -1.011}, "free_energy_at_200_°C": {"rev-vdW-DF2": -0.999, "r²SCAN+rVV10": -1.084, "optB88-vdW": -0.962, "RPBE": -0.971}, "free_energy_at_300_°C": {"rev-vdW-DF2": -0.99, "r²SCAN+rVV10": -1.076, "optB88-vdW": -0.953, "RPBE": -0.962}, "free_energy_at_400_°C": {"rev-vdW-DF2": -0.981, "r²SCAN+rVV10": -1.067, "optB88-vdW": -0.944, "RPBE": -0.954}}, "in_rev-vdW-DF2": {"space_group": "I4_1md (109)", "volume_in_Å³_an_atom": 15.92, "shortest_distances_in_Å": {"Nb–Nb": 3.303, "Nb–P": 2.537, "P–P": 3.303}, "structure": {"cell": {"a_Å": 3.343, "b_Å": 3.343, "c_Å": 6.168, "alpha": 105.724, "beta": 74.276, "gamma": 90.0}, "fractional_positions": "Nb 0.7499 0.2501 0.5002; Nb 0.4999 0.0001 0.0002; P 0.1675 0.8325 0.6651; P 0.9175 0.5825 0.1651"}, "phonons": {"atoms_in_the_supercell": 36, "highest_in_cm⁻¹_with_no_LO–TO_splitting": 416, "zero_point_energy_in_eV_an_atom": 0.05, "entropy_at_298_K_in_J/K_a_mole_of_formula_units": 43.8}}, "run_times": ["rev-vdW-DF2 relaxation of a crystal (4 atoms): 6 s on 16 vCPUs (AMD EPYC).", "rev-vdW-DF2 single point, with a search for lower electronic states (4 atoms): 10 s on 16 vCPUs (AMD EPYC).", "r²SCAN+rVV10 single point, with a search for lower electronic states (4 atoms): 19 s on 16 vCPUs (AMD EPYC).", "optB88-vdW single point, with a search for lower electronic states (4 atoms): 10 s on 16 vCPUs (AMD EPYC).", "RPBE single point, with a search for lower electronic states (4 atoms): 9 s on 16 vCPUs (AMD EPYC).", "rev-vdW-DF2 forces for phonopy's finite displacements, in the DFT code (36 atoms): 38 s on 16 vCPUs (AMD EPYC)."]}